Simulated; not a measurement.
{"series": "Wet etching by H₂O₂ with HCl, as an oxidant, with 3 further water molecules: Si(GeH₃)–GeH₃, with H or OH on the centre", "what_changes": "the number of OH groups on the centre", "about": "These values are gathered from the members' own records, and the series may have further members that aren't given here. A pair of members is compared in the methods that have both. The methods disagree on it if two put it in opposite orders, each by more than any stated margin, and it's otherwise too close to tell if one is within that margin. Signs are counted likewise. A percentage is null where the mean size is within the margin. Agreement between methods doesn't show that they're right.", "quantities": [{"quantity": "the free-energy barrier at 25 °C, in kJ/mol, as the largest rise from the separate reactants, their complex or an intermediate", "methods_and_checks": ["Each cluster is a free molecule, whose name gives the bond that breaks after a dash, or as atoms 1 and 2 of its SMILES, and one step's rate isn't a film's etch rate. The functionals' values are def2-TZVPD single points by PySCF 2.15.1, in SMD water unless another continuum is named, on B3LYP-D4's structures, which a learned potential proposed, and with B3LYP-D4's vibrations. Any CCSD(T) is Psi4 1.11's DLPNO, with MP2's correction to the basis limit and ωB97M-V's solvation. The separate reactants are the cluster alone, and the etchant with its waters, each at 1 mol/L but for water, which is pure. Every method's barrier is along the path whose top is the lowest found by ωB97M-V, though it may start from a minimum beside that path, and every method's highest free energy is on that same path, which needn't be the lowest by the other methods. These calculations missed their check against measurements. ωB97M-V's barriers are 13 kJ/mol (17%) off on average for molecules in water, and order 49 of 53 clearly different pairs rightly, but its differences are about as far off as the measured ones are large. Against films' etch rates it's 27 kJ/mol (30%) off for Si, Ge and their compounds, and 44 (54%) too low for metals' oxides. It orders only 24 of 35 clear pairs of films rightly, and wrongly makes nitride faster than silica in dilute HF, and Ge slower than Si in H₂O₂.", "In our oxidations by peroxides, ωB97M-V is on average 14 kJ/mol (about 12% of the barrier) above CCSD(T) at 100 highest saddles whose O–O is over 1.7 Å, by up to 49, but on average level with it at 292 shorter ones. So a barrier with a long O–O is probably too high, and its choice between two mechanisms with unlike O–O lengths is unreliable.", "The products' complex is the lowest oxidised form that was found, which may lie further steps beyond the last saddle.", "The etchant's parts start together, and the cost of bringing them together from a dilute bath is left out."], "members": [{"member": "SiH₂(GeH₃)–GeH₃", "note": "Oxidation in one step. Its zero leaves out the coming together of Cl⁻, H₃O⁺ and H₂O₂ from a dilute bath, whose free energy is +42 kJ/mol by ωB97M-V at 1 mol/L, from three waters round each.", "ωB97M-V": 139.5, "PBE0-D3(BJ)": 121.9, "r²SCAN-D4": 86.1, "LC-ωPBE-D3(BJ)": 162.2, "ωB97M-V in C-PCM": 140.0}, {"member": "SiH(GeH₃)(OH)–GeH₃", "note": "Oxidation in several steps. Its zero leaves out the coming together of Cl⁻, H₃O⁺ and H₂O₂ from a dilute bath, whose free energy is +42 kJ/mol by ωB97M-V at 1 mol/L, from three waters round each.", "ωB97M-V": 93.3, "PBE0-D3(BJ)": 81.4, "r²SCAN-D4": 53.8, "LC-ωPBE-D3(BJ)": 111.6, "ωB97M-V in C-PCM": 92.5}, {"member": "Si(GeH₃)(OH)₂–GeH₃", "note": "Oxidation in several steps. Its zero leaves out the coming together of Cl⁻, H₃O⁺ and H₂O₂ from a dilute bath, whose free energy is +42 kJ/mol by ωB97M-V at 1 mol/L, from three waters round each.", "ωB97M-V": 95.3, "PBE0-D3(BJ)": 78.8, "r²SCAN-D4": 50.8, "LC-ωPBE-D3(BJ)": 109.9, "ωB97M-V in C-PCM": 95.1}], "agreement": {"margin": 4.0, "all methods": {"on_each_member's_sign": {"agree": 3, "disagree": 0}, "on_each_pair's_order": {"agree": 2, "disagree": 0, "too_close_to_tell": 1}}, "PBE0-D3(BJ) against ωB97M-V": {"on_each_member's_sign": {"agree": 3, "disagree": 0}, "on_each_pair's_order": {"agree": 2, "disagree": 0, "too_close_to_tell": 1}, "mean_difference": -15.3, "mean_absolute_difference_as_percent_of_the_mean_size": 14.0, "mean_absolute_difference_in_changes_between_members_as_percent_of_their_mean_size": 12.3}, "r²SCAN-D4 against ωB97M-V": {"on_each_member's_sign": {"agree": 3, "disagree": 0}, "on_each_pair's_order": {"agree": 2, "disagree": 0, "too_close_to_tell": 1}, "mean_difference": -45.8, "mean_absolute_difference_as_percent_of_the_mean_size": 41.9, "mean_absolute_difference_in_changes_between_members_as_percent_of_their_mean_size": 30.1}, "LC-ωPBE-D3(BJ) against ωB97M-V": {"on_each_member's_sign": {"agree": 3, "disagree": 0}, "on_each_pair's_order": {"agree": 2, "disagree": 0, "too_close_to_tell": 1}, "mean_difference": 18.5, "mean_absolute_difference_as_percent_of_the_mean_size": 16.9, "mean_absolute_difference_in_changes_between_members_as_percent_of_their_mean_size": 17.5}, "ωB97M-V in C-PCM against ωB97M-V": {"on_each_member's_sign": {"agree": 3, "disagree": 0}, "on_each_pair's_order": {"agree": 2, "disagree": 0, "too_close_to_tell": 1}, "mean_difference": -0.167, "mean_absolute_difference_as_percent_of_the_mean_size": 0.5, "mean_absolute_difference_in_changes_between_members_as_percent_of_their_mean_size": 2.8}}}, {"quantity": "the path's highest free energy above the separate reactants at 25 °C, in kJ/mol", "methods_and_checks": ["Each cluster is a free molecule, whose name gives the bond that breaks after a dash, or as atoms 1 and 2 of its SMILES, and one step's rate isn't a film's etch rate. The functionals' values are def2-TZVPD single points by PySCF 2.15.1, in SMD water unless another continuum is named, on B3LYP-D4's structures, which a learned potential proposed, and with B3LYP-D4's vibrations. Any CCSD(T) is Psi4 1.11's DLPNO, with MP2's correction to the basis limit and ωB97M-V's solvation. The separate reactants are the cluster alone, and the etchant with its waters, each at 1 mol/L but for water, which is pure. Every method's barrier is along the path whose top is the lowest found by ωB97M-V, though it may start from a minimum beside that path, and every method's highest free energy is on that same path, which needn't be the lowest by the other methods. These calculations missed their check against measurements. ωB97M-V's barriers are 13 kJ/mol (17%) off on average for molecules in water, and order 49 of 53 clearly different pairs rightly, but its differences are about as far off as the measured ones are large. Against films' etch rates it's 27 kJ/mol (30%) off for Si, Ge and their compounds, and 44 (54%) too low for metals' oxides. It orders only 24 of 35 clear pairs of films rightly, and wrongly makes nitride faster than silica in dilute HF, and Ge slower than Si in H₂O₂.", "In our oxidations by peroxides, ωB97M-V is on average 14 kJ/mol (about 12% of the barrier) above CCSD(T) at 100 highest saddles whose O–O is over 1.7 Å, by up to 49, but on average level with it at 292 shorter ones. So a barrier with a long O–O is probably too high, and its choice between two mechanisms with unlike O–O lengths is unreliable.", "The products' complex is the lowest oxidised form that was found, which may lie further steps beyond the last saddle.", "The etchant's parts start together, and the cost of bringing them together from a dilute bath is left out."], "members": [{"member": "SiH₂(GeH₃)–GeH₃", "ωB97M-V": 139.5, "PBE0-D3(BJ)": 121.9, "r²SCAN-D4": 86.1, "LC-ωPBE-D3(BJ)": 162.2, "ωB97M-V in C-PCM": 140.0}, {"member": "SiH(GeH₃)(OH)–GeH₃", "ωB97M-V": 93.3, "PBE0-D3(BJ)": 81.4, "r²SCAN-D4": 53.8, "LC-ωPBE-D3(BJ)": 111.6, "ωB97M-V in C-PCM": 92.5}, {"member": "Si(GeH₃)(OH)₂–GeH₃", "ωB97M-V": 95.3, "PBE0-D3(BJ)": 78.8, "r²SCAN-D4": 50.8, "LC-ωPBE-D3(BJ)": 109.9, "ωB97M-V in C-PCM": 95.1}], "agreement": {"margin": 4.0, "all methods": {"on_each_member's_sign": {"agree": 3, "disagree": 0}, "on_each_pair's_order": {"agree": 2, "disagree": 0, "too_close_to_tell": 1}}, "PBE0-D3(BJ) against ωB97M-V": {"on_each_member's_sign": {"agree": 3, "disagree": 0}, "on_each_pair's_order": {"agree": 2, "disagree": 0, "too_close_to_tell": 1}, "mean_difference": -15.3, "mean_absolute_difference_as_percent_of_the_mean_size": 14.0, "mean_absolute_difference_in_changes_between_members_as_percent_of_their_mean_size": 12.3}, "r²SCAN-D4 against ωB97M-V": {"on_each_member's_sign": {"agree": 3, "disagree": 0}, "on_each_pair's_order": {"agree": 2, "disagree": 0, "too_close_to_tell": 1}, "mean_difference": -45.8, "mean_absolute_difference_as_percent_of_the_mean_size": 41.9, "mean_absolute_difference_in_changes_between_members_as_percent_of_their_mean_size": 30.1}, "LC-ωPBE-D3(BJ) against ωB97M-V": {"on_each_member's_sign": {"agree": 3, "disagree": 0}, "on_each_pair's_order": {"agree": 2, "disagree": 0, "too_close_to_tell": 1}, "mean_difference": 18.5, "mean_absolute_difference_as_percent_of_the_mean_size": 16.9, "mean_absolute_difference_in_changes_between_members_as_percent_of_their_mean_size": 17.5}, "ωB97M-V in C-PCM against ωB97M-V": {"on_each_member's_sign": {"agree": 3, "disagree": 0}, "on_each_pair's_order": {"agree": 2, "disagree": 0, "too_close_to_tell": 1}, "mean_difference": -0.167, "mean_absolute_difference_as_percent_of_the_mean_size": 0.5, "mean_absolute_difference_in_changes_between_members_as_percent_of_their_mean_size": 2.8}}}]}